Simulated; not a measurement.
{"film": "amorphous In–Ga–Zn oxide (In:Ga:Zn = 1:1:2)", "defect": "an added N₂ molecule", "series": "N₂ molecules in amorphous In–Ga–Zn oxide (In:Ga:Zn = 1:1:2), from site to site", "method": "Plane-wave PAW DFT in our DFT code, at the one k-point (¼, ¼, ¼) and at the film's own fixed lattice. r²SCAN found the structures, with the middle of a smooth cutoff at 330 eV in the searches and then at 540 eV. HSE06, DD-PBE0 and HISS are single points at those structures, at 510 eV. DD-PBE0 has 1/ε∞ = 0.28 of exact exchange, by the film's calculated ε∞, and HISS is a double range-separated hybrid. An even number of electrons was relaxed without spin, and then tested for a lower magnetic state in r²SCAN, but not in the hybrids. \"HSE06, relaxed\" is no single point, but has each structure converged again in HSE06. At each charge DFT relaxed starting structures about the site. Where a first round of those gave a form of the wanted sort, with an even number of electrons, a learned potential proposed more. The lowest form of that sort was taken, which needn't be the lowest in the cell. Where hops were searched, it then settled, step by step, into any lower minimum that it reaches with its charge kept, either over less than 0.2 eV or, if that minimum is no hop away, by a way no higher than its lowest hop. The film wasn't annealed about it. Only whole, neutral N₂ was searched. The first starts lay within about 3.5 Å of the chosen O, and were followed wherever they relaxed to. No dispersion correction was added, which would lower a molecule's energy in the film. Its turning and rattling are treated as harmonic vibrations, which is crude in a wide void. A formation energy counts from the free molecule at rest. The edges are from a 2×2×2 mesh through Γ. Electrons that spread over more than a quarter of the atoms are the band's, and give no value. Atoms' charges and spins, lengths and harmonic wavenumbers are r²SCAN's, the last with all but the defect's own atoms held. A free energy adds the ideal gases, those atoms' modes and an O₂'s spin states, less the chosen O's three modes for each O of the film that those atoms include or replace, and no other change in the film's vibrations or edges. To see whether the glass itself had relaxed, each of r²SCAN's forms was undone and relaxed, which can miss a gain. A form one hop away wasn't, and may include one. It's the end of a hop that was recorded, and others may end lower. In, Ga and Zn count as bonded to O, F or N within 2.65, 2.35 and 2.5 Å, and to Cl within 0.35 more. Two anions are bonded within 2.1 Å, or 2.3 with Cl. A metal's count of O leaves out an added O₂. Its bond to O is broken or made if it passes that length by 0.15 Å on both sides. Coordinates are in Å from the middle of the defect's anions, or from the O that has most of a lone hole, as are a form's distances to the chosen site and to other forms. The film's change leaves out any atom that is added or taken out, with its bonds.", "film's_making": "The film is modelled by 8 cubic, periodic and stoichiometric cells of 162 atoms, with no surface and no hydrogen of their own. A learned potential cooled each from a melt, at 30 K/ps from 1,900 to 700 K, at no pressure. Most compositions were cooled more slowly, but those like this one then tend to crystallise. r²SCAN relaxed the cells to zero pressure, though a cube keeps a shear stress of about 1 GPa, and aged them: it put a vacancy (neutral, and +2) or a proton at each O, or a hydride beside each metal atom, relaxed, undid that and relaxed again, and kept any form that was over 0.04 eV lower with no O–O or metal–metal bond. A wider search can still find lower ones. A sputtered or ALD film isn't made so, and its structure may differ.", "known_errors": "At 30 sites of ten such defects in three compositions, r²SCAN's search was repeated with up to twice the starts and other random shakes. Of their 55 forms, 51 kept their energy within 0.05 eV. The other four differed by 0.3 to 0.5 eV (20 to 35% of r²SCAN's mean gap), two each way, so a search can miss a lower form. In cells four times as large, relaxed again in r²SCAN at the lower cutoff and with no new search, 55 formation energies moved by 0.13 eV, and 39 levels by 0.12 (root mean squares; both about 9% of that gap). Those of charged added O, of two holes and of two trapped electrons moved by up to 0.5. At the same structures, 16 r²SCAN levels differed in VASP by 0.04 eV, and 47 formation energies by 0.08 (root mean squares; 3 and 6% of that gap).", "lab_check": "No energy or level of this defect in an amorphous film was compared with a measurement, so those and their trends with composition are unchecked.", "cell": {"atoms": "In18 Ga18 Zn36 O90", "side_Å": 12.91, "film's_density_g/cm³": 5.67}, "site": "cell 7, site 97, an O that was chosen beside its cell's widest void", "cell's_gap_eV": {"r²SCAN": 1.4, "HSE06": 2.58, "DD-PBE0": 3.57, "HISS": 3.47, "HSE06, relaxed": 2.64}, "charges": [{"charge": "0", "starting_structures": "27", "it_is": "an N₂ molecule", "bonds": ["N–N at 1.094 Å"], "its_anions": [{"atom": "N", "its_metals_(and_how_many_O_each_has)": "none", "Bader_charge_e": 0.05}, {"atom": "N", "its_metals_(and_how_many_O_each_has)": "Zn at 2.31 Å (4 O)", "Bader_charge_e": -0.11}], "from_the_chosen_site_Å": 2.87, "film's_change": {"furthest_move": "O by 0.86 Å", "move_over_0.5_Å": "1 O"}, "atoms_within_3.5_Å_xyz": "N -0.35 0.15 -0.40; N 0.35 -0.15 0.40; Zn 0.68 -1.18 2.44; O 2.66 0.53 -0.75; O -1.30 -1.19 2.20; O -0.57 2.87 0.13; O 0.30 -0.31 -3.01; Ga -1.85 2.30 1.27; Zn 2.01 0.55 -2.54; O -3.04 1.12 0.62; O -1.80 -2.20 -1.74; Ga -1.66 -0.79 -2.82; Zn -1.21 -2.91 1.25", "its_own_atoms'_wavenumbers_cm⁻¹": [2388, 260, 218, 156, 141, 104], "formation_energy_eV": {"r²SCAN": 0.54, "HSE06": 0.88, "DD-PBE0": 0.85, "HISS": 0.75, "HSE06, relaxed": 0.87}, "to_add_for_a_free_energy_eV": {"against": "1 bar of N₂", "100 °C": 0.58}}], "note_on_the_runs": "A run of rough relaxations has up to four, with the time of all and the steps of the longest.", "run_times": ["rough r²SCAN relaxations of a search, in our DFT code, 8 runs (162 to 164 atoms): 170 to 910 s each on 4 vCPUs (AMD EPYC, Intel Xeon).", "relaxations with a learned potential, and not DFT (164 atoms): 7 s on one shared H100.", "r²SCAN relaxation and single point, in our DFT code (164 atoms): 411 s on 8 vCPUs (Intel Xeon).", "single points in HSE06, DD-PBE0, HISS, with the search for lower states, in our DFT code (164 atoms): 42 s on one H100.", "HSE06 relaxation and single point, in our DFT code (164 atoms): 30 s on one H100.", "r²SCAN force constants by finite differences, in our DFT code, 2 runs (162 to 164 atoms): 539 to 629 s each on 8 vCPUs (AMD EPYC, Intel Xeon).", "the molecule N₂ in each method, with its modes, in our DFT code (2 atoms): 185 s on 8 vCPUs (Intel Xeon).", "rough r²SCAN relaxations of a search, in our DFT code (162 atoms): 50 s on 8 vCPUs (AMD EPYC).", "r²SCAN relaxation and single point, in our DFT code (162 atoms): 19 s on one H200.", "single points in HSE06, DD-PBE0, HISS, with the search for lower states, in our DFT code (162 atoms): 43 s on one H200.", "HSE06 relaxation and single point, in our DFT code (162 atoms): 20 s on one H200.", "single points in r²SCAN, HSE06, DD-PBE0, HISS, with the search for lower states, in our DFT code (162 atoms): 115 s on one H200.", "single points in HSE06, with the search for lower states, in our DFT code (162 atoms): 37 s on one H200."]}